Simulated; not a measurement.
{"reaction": "Al(CH3)2Cl + N2H4 → Al(NH2NH)(CH3)2 + HCl", "what": "Protolysis in the gas: the NH2NH of N2H4 takes the place of Cl on Al, and that leaves with its H.", "about": "One reaction of two uncharged molecules in the gas. The first is a precursor for atomic layer or chemical vapour deposition, a fragment of one or the product of its earlier exchanges, and the other a co-reactant, etchant, by-product or radical that it may meet. Such reactions run where doses overlap, and are only analogues of those on a surface. The reaction was listed by rule, so the same pair may react faster in another way, and its molecules may never have been made. Each is taken as a monomer, though some, such as BH3 and many of Al's, dimerise. Formulas show which atoms are joined, and no multiple bonds.", "method": {"program": "PySCF 2.15.1, in Gaussian basis sets with density fitting. Elements beyond Kr have scalar-relativistic core potentials, and lighter ones no relativity.", "search": "The learned potential OrbMol-v2 searched each molecule's shapes, conformers and spins. It sought the path from random guesses with the bonds half made, and by drawing the free molecules together, and followed each saddle down on both sides. Isomers of one complex are taken to interconvert freely.", "structures": "The lowest few forms of each molecule and the lowest path's saddles were relaxed in ωB97X-D3(BJ), in def2-TZVP with def2-SVP on C and H. So were that path's intermediates, and the reactants' complex and the deepest one where the potential binds them by over 34 kJ/mol, in one whole spin. That functional also gave the harmonic vibrations (by finite differences), the dipoles, the Mayer bond orders and the Hirshfeld charges, whose free atoms are spherical, spin-restricted Hartree–Fock ones.", "energies": "Single points on those structures in def2-TZVPD, with no counterpoise correction. ωB97M-V is the main method, and each molecule has the spin that is lowest in it. Open shells are unrestricted, and so is a singlet saddle, pair's complex or molecule with a partly filled d shell, where ωB97X-D3(BJ) finds that lower. Those states were tested for stability only in that functional, from which the others start. The d⁰ molecules of Cr, Ru and Os were tested too, unless a doubt says otherwise, but are taken as open shells only where all four functionals prefer that by 8 kJ/mol or more, since exact exchange favours it. Other singlet molecules are restricted and untested. r²SCAN has no exact exchange, and usually puts barriers too low. Spin–orbit coupling is left out, but for the levels of free O, OH and halogen atoms, which are from separate first-order PBE0 runs in our DFT code.", "CCSD(T)": "On restricted Hartree–Fock orbitals with a frozen core, in def2-TZVPP, plus MP2's change on going to def2-QZVPP. It isn't extrapolated to a complete basis. Transition metals' outer s and p shells, and the d shells of Ga to Br and In to I, are correlated in these valence bases with no counterpoise correction, which overbinds their saddles and complexes (by up to 26 kJ/mol, or 39%, in a few tests in MP2).", "thermal_terms": "Ideal gases at 1 bar, of rigid rotors with unscaled harmonic vibrations, each in one conformer. The entropy of modes under about 100 cm⁻¹ is damped by Grimme's formula. All the methods share these terms.", "rates": "Transition-state theory from the free reactants over each saddle, with Eckart's tunnelling. That is in series with their meeting, as hard spheres 5 Å across, and with the products' parting, by detailed balance with such a meeting (or for a single product, with its falling apart at kT/h). They're forward rates, in the limit of high pressure, with any complex in a steady state. An error of 10 kJ/mol changes one eightfold at 300 °C. The shared entropies' error can be tenfold too, and isn't in the spread."}, "known_errors": ["Against measurements on small molecules, ωB97M-V missed three of our five marks. Its reaction enthalpies are off by 7 kJ/mol on average (8%) in 27 cases with no transition metal, which passed, and by 20 (24%) in 14 with one, which missed. Its 16 rates of abstraction are off threefold on average, which passed. Its 12 other rates are off twentyfold, and their changes between like cases by 106%, which missed. The worst are its only two of transition metals: Ti(NMe2)4 with NH3 is ten million times too slow, for no known reason, and Fe(CO)4 with H2, which changes spin, 20,000 times too fast. Its 20 activation energies are off by 7 kJ/mol (42%), which missed. In that order CCSD(T), which lacks that Ti case, is off by 6%, 16%, elevenfold, eightfold and 21%. Four more cases have no calculated rate. Nearly all the rates are of silanes and germanes, and none is of Mo, W, Ru, Rh or Ir, nor of an exchange between centres, a silylation, an addition to an oxo or a transfer of O.", "In 47 random cases with a rate, most of them small, a separate search from other random starts gave one over ten times higher in 1 (2%), by 300,000 times, and over ten times lower in 2.", "DFT refines only the potential's lowest saddle for a stage, unless that fails. "], "molecules": {"Al(CH3)2Cl": {"spin": "singlet", "reacting_bonds": ["Al–Cl 2.11 Å, order 1.14"], "charges_e": ["Al +0.58"], "dipole_D": 2.18, "symmetry_number": 2}, "N2H4": {"spin": "singlet", "reacting_bonds": ["H–N 1.02 Å, order 0.99"], "dipole_D": 2.04, "symmetry_number": 2}, "Al(NH2NH)(CH3)2": {"spin": "singlet", "reacting_bonds": ["Al–N 1.84 Å, order 0.86; summed over that group's 2 donor atoms, 1.37"], "charges_e": ["Al +0.52"], "dipole_D": 2.79, "symmetry_number": 1}, "HCl": {"spin": "singlet", "reacting_bonds": ["H–Cl 1.28 Å, order 0.99"], "dipole_D": 1.26, "symmetry_number": 1}}, "reaction_enthalpy_at_298_K_kJ_mol": {"ωB97M-V": 71.6, "PW6B95-D3(BJ)": 72.0, "PBE0-D3(BJ)": 75.0, "r²SCAN-D4": 69.4, "CCSD(T)": 68.5, "range": "6.5 kJ/mol, 9% of their mean size", "signs": "agree"}, "of_which_zero_point_kJ_mol": -12.3, "reaction_entropy_at_298_K_J_mol_K": -24.4, "ωB97M-V_reaction_free_energy_at_1_bar_kJ_mol": {"100 °C": 80.4, "200 °C": 82.2, "300 °C": 83.7, "400 °C": 85.0}, "paths": [{"whole_spin": "singlet", "tries": 176, "path": "The lowest that one search found. A lower one may exist.", "another_search": "Those tries were in two searches, and the other's path is 2.4 powers of ten slower at 300 °C in ωB97M-V.", "stages": [{"no_barrier": "On the potential the free products can fall together into the reactants' complex with no barrier. ωB97X-D3(BJ) single points at 21 places on that approach, from +7 to -218 kJ/mol over those molecules in their lowest spins, show none over 4 kJ/mol, though one between two of them wouldn't show, and that functional and basis tend to bind more than ωB97M-V does."}], "lowest_complexes_found": [{"what": "the reactants' complex", "enthalpy_over_the_free_reactants_at_298_K_kJ_mol": {"ωB97M-V": -121.5, "PW6B95-D3(BJ)": -118.9, "PBE0-D3(BJ)": -123.4, "r²SCAN-D4": -125.6, "range": "6.7 kJ/mol, 5% of their mean size", "signs": "agree"}, "entropy_at_298_K_J_mol_K": -162.7, "parting": ["Al–Cl 2.17 Å, order 0.98", "H–N 1.02 Å, order 0.98"], "forming": ["Al–N 2.06 Å, order 0.53; summed over that group's 2 donor atoms, 0.55", "H–Cl 2.55 Å, order 0.05"], "charge_on_the_first_reactants_atoms_e": -0.29}]}], "rates": {"caution": "Some of these results are doubtful; see the notes after them.", "no_saddle": "The methods enter only by the reaction's free energy, so their agreement says nothing of the rate's error.", "°C": [100, 200, 300, 400], "log10_rate_constant_cm3_per_molecule_and_s": {"ωB97M-V": [-20.6, -18.4, -16.9, -15.8], "PW6B95-D3(BJ)": [-20.7, -18.4, -16.9, -15.9], "PBE0-D3(BJ)": [-21.1, -18.8, -17.2, -16.1], "r²SCAN-D4": [-20.3, -18.1, -16.7, -15.7], "CCSD(T)": [-20.2, -18.0, -16.6, -15.6], "range": [0.9, 0.8, 0.6, 0.5]}, "ωB97M-V_log10_chance_per_collision": [-11.3, -9.1, -7.6, -6.6], "ωB97M-V_limited_at_300_°C_by": "the products' parting, so this is only a ceiling, and the need to line up can make the real rate far lower", "notes_on_the_results": {"caution": ["The other search's path has a saddle, whose enthalpy in ωB97M-V is +62 kJ/mol over the free reactants, and gives a log10 rate constant of -19.3 at 300 °C. The path here may go through as narrow a pass, whose entropy its ceiling leaves out, so the real rate may be as low as that."]}}, "doubts": ["Some of these results are doubtful; see the notes after them."], "notes_on_the_results": {"doubts": ["At 100 °C and 1 bar a complex's free energy in ωB97M-V is 61 kJ/mol under both the free reactants' and the products'. So once collisions have cooled it the pair can be held there, and the products may come far more slowly than this rate, which counts only free reactants.", "The other search's path has a saddle, whose enthalpy in ωB97M-V is +62 kJ/mol over the free reactants, and gives a log10 rate constant of -19.3 at 300 °C. The path here may go through as narrow a pass, whose entropy its ceiling leaves out, so the real rate may be as low as that."]}, "run_times": ["search over shapes, conformers and spins, with the learned potential OrbMol-v2, 4 runs (2 to 14 atoms): 10 to 37 s each on 4 vCPUs (AMD EPYC).", "ωB97X-D3(BJ) relaxations and vibrations, and single points in four functionals, in PySCF, 3 runs (2 to 10 atoms): 8 to 141 s each on 4 vCPUs (AMD EPYC).", "ωB97X-D3(BJ) relaxations and vibrations, and single points in four functionals, in PySCF (14 atoms): 280 s on 8 vCPUs (AMD EPYC).", "search for a reaction's path, with the learned potential OrbMol-v2, 2 runs (16 atoms): 462 to 1,056 s each on 16 vCPUs (AMD EPYC).", "ωB97X-D3(BJ) saddle search and vibrations, and single points in four functionals, in PySCF (16 atoms): 3,212 s on 8 vCPUs (Intel Xeon).", "ωB97X-D3(BJ) relaxation of a complex, its vibrations, and single points in four functionals, in PySCF, 2 runs (16 atoms): 392 to 421 s each on 8 vCPUs (AMD EPYC, Intel Xeon).", "CCSD(T) in a triple-zeta basis, and MP2 in that and a quadruple-zeta one, in PySCF (16 atoms): 1,050 s on 16 vCPUs (Intel Xeon).", "ωB97X-D3(BJ) single points along a path, in PySCF (16 atoms): 107 s on 8 vCPUs (AMD EPYC).", "CCSD(T) in a triple-zeta basis, and MP2 in that and a quadruple-zeta one, in PySCF, 2 runs (10 to 14 atoms): 167 to 410 s each on 8 vCPUs (AMD EPYC).", "CCSD(T) in a triple-zeta basis, and MP2 in that and a quadruple-zeta one, in PySCF, 2 runs (2 to 6 atoms): 4 to 22 s each on 4 vCPUs (AMD EPYC)."]}